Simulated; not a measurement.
{"material": "P-3m1 ZrTe₂(0001) on Pnma PbCl₂(101)", "family": "metals on semiconductors and insulators", "design": {"substrate": "PbCl2", "film": "ZrTe2", "fit": 1}, "method": "One abrupt interface between two stoichiometric slabs in vacuum, at 0 K, with the film strained to the substrate. Indices are on the axes of each space group's standard setting. Each crystal was relaxed beforehand in r²SCAN+rVV10 in VASP. The learned potential PET-MAD ranked its faces and endings, and with D3 chose the arrangement, and but for magnetic metals and some other magnets set the film's thinning and inner displacements and each slab's far face, which DFT holds as they are. r²SCAN+rVV10 in our DFT code (PAW, 480 eV, dipole correction) relaxed up to 6 Å on each side of the interface, and the same atoms of each slab alone, for up to three pairs of endings. The values are those of the pair with the highest work of separation less the cost of its two cuts, which is the potential's less what the bare slabs gain in DFT. Band edges are those of the unstrained bulk crystals in HSE06, plus any spin–orbit shift, lined up by the atoms' potentials in each slab's middle, and followed to the interface along any field there. The spin–orbit shifts of PbCl₂ are HSE06's own, on that build. They're how far the whole zone's edges move, against the mean potential, when the coupling is turned on.", "check_against_measurements": {"summary": "The barriers were compared with published measurements on 249 pairs, whatever face was measured and with a pair's two barriers related by its measured gap, and were 0.45 eV off for electrons and 0.53 for holes (root mean square), with the largest misses on wide gaps. Their differences between two substrates under one metal beat predicting none, though for electrons only narrowly without the gaps of over 5 eV, but those between two metals on one substrate didn't: they were 0.44 eV off against 0.38, though 70% of those measured at 0.2 eV or more had the right sign. The works were compared with those of 62 pairs, mostly from liquid drops on ceramics or glass and then raised by 28% (the median by which the solid metals' calculated surface energies exceed their liquids' measured surface tensions), and were 0.76 J/m² too high on average, most of all on nitrides, SiC and diamond, and their differences were worse than predicting none (1.04 against 0.54 J/m²). The dipole is unchecked. Where two metals' barriers were calculated to differ by 0.65 eV or more, the measured difference was typically a third of that, so a ranking of metals is the calculation's, and may not hold in real contacts. The 25 electron barriers that were calculated at 0.6 eV or less, with 1.5 eV or more for holes, were 0.5 eV too low on average. About a fifth of the library was added after this comparison: most of its magnets, ordered alloys and semimetals, every crystal of over 24 atoms, and those with Pr, Nd or a noble gas. Eleven electron barriers with those metals, seven of them Cr's, were then 0.77 eV off, or 0.43 without Cr on BN, which was 2.2 eV too low. Three more were stopped unfinished.", "properties": {"electron barrier": {"bar": "missed, with an error in a change of substrate of 0.63 eV, against a bar of 0.40 and 1.31 for predicting no change", "least_change_taken_as_resolved": "0.65 eV"}, "hole barrier": {"bar": "missed, with an error in a change of substrate of 0.80 eV, against a bar of 0.40 and 1.71 for predicting no change", "least_change_taken_as_resolved": "0.8 eV"}}, "failed": {"a barrier's change between two metals on one substrate": "an error of 0.44 eV, against a bar of 0.40 and 0.38 for predicting no change", "work of separation": "an error in a change of 1.04 J/m², against a bar of 0.45 and 0.54 for predicting no change"}}, "known_limit": "Against measurements of liquid metals on crystals with a gap, this method's works of separation did worse than predicting no change. They are those of ideal, clean faces, and can be many times the measured ones, above all on diamond, SiC and nitrides.", "warnings": ["Nothing tests how far the two crystals would react in time, or whether this interface could be grown. Other faces, endings or oxygen contents can give very different values."], "caution": "Some of these results are doubtful; see the notes after them.", "substrate": {"formula": "PbCl2", "space_group": "Pnma", "lattice_lengths_A": [7.567, 4.524, 9.055], "face": "(101)", "cells_in_the_ending": 1, "outer_planes_before_relaxing": "Cl, Pb at 0.6 Å, Cl at 0.9 Å, PbCl₂ at 1.6 Å", "on_the_relaxed_bare_face": "each element's outermost atom lies at a depth of 0.0 Å for Cl and 0.9 Å for Pb", "hse06_gap_eV": 4.14, "r2scan_rvv10_gap_without_spin_orbit_coupling_eV": 4.26, "spin_orbit_coupling_included": true, "bare_ionisation_energy_eV": 7.7, "bare_electron_affinity_eV": 3.56}, "film": {"formula": "ZrTe2", "space_group": "P-3m1", "lattice_lengths_A": [3.989, 3.989, 6.779], "face": "(0001)", "cells_in_the_ending": 1, "outer_planes_before_relaxing": "Te, Zr at 1.8 Å", "on_the_relaxed_bare_face": "each element's outermost atom lies at a depth of 0.0 Å for Te and 1.8 Å for Zr", "note": "The lattice lengths are the unstrained crystal's, and the bare levels the strained film's.", "bare_work_function_eV": 5.0}, "fit": "12 cells of ZrTe₂(0001) on 3 of PbCl₂(101), with [1-210] along [10-1], in 160.2 Å² and 216 atoms; the film is strained by −1.4% and −1.8% in the plane and +1.3% along its normal", "values": {"electron_barrier_eV": 1.59, "hole_barrier_eV": 2.55, "work_of_separation_J_per_m2": 0.23, "shortest_distance_across_A": 3.35, "interface_dipole_eV": -0.16}, "standard_errors": {}, "definitions": {"electron_barrier_eV": "The substrate's conduction edge less the Fermi level.", "hole_barrier_eV": "The Fermi level less the substrate's valence edge.", "work_of_separation_J_per_m2": "The energy to part the interface into two relaxed slabs, with the film still strained.", "shortest_distance_across_A": "The shortest distance between an atom of the substrate and one of the film.", "interface_dipole_eV": "How far joining raises the film's levels against the substrate's, from where a common vacuum level puts them."}, "search": ["the learned potential PET-MAD, with D3's dispersion, relaxed 32 placings, and has a work of separation of 0.22 J/m² for this one", "PbCl₂ ends, before relaxing and in one cell of its face, in Cl, Pb at 0.6 Å, Cl at 0.9 Å, PbCl₂ at 1.6 Å", "ZrTe₂ ends, before relaxing and in one cell of its face, in Te, Zr at 1.8 Å"], "other_endings": [], "bonding": "shortest distance across 3.35 Å (Te–Cl, the film's atom first); contacts within 1.17 times their covalent radii and 0.7 Å of both atoms' shortest: none", "structure": {"cell_A": [[0.0, 11.8, 0.0], [-13.572, 0.0, 0.0], [0.0, 0.0, 50.4]], "symbols": "Cl Pb Cl Cl Pb Cl Cl Pb Cl Cl Pb Cl Cl Pb Cl Cl Pb Cl Cl Pb Cl Cl Pb Cl Cl Pb Cl Cl Pb Cl Cl Pb Cl Cl Pb Cl Cl Pb Cl Cl Pb Cl Cl Pb Cl Cl Pb Cl Cl Pb Cl Cl Pb Cl Cl Pb Cl Cl Pb Cl Cl Pb Cl Cl Pb Cl Cl Pb Cl Cl Pb Cl Cl Pb Cl Cl Pb Cl Cl Pb Cl Cl Pb Cl Cl Pb Cl Cl Pb Cl Cl Pb Cl Cl Pb Cl Cl Pb Cl Cl Pb Cl Cl Pb Cl Cl Pb Cl Cl Pb Cl Cl Pb Cl Cl Pb Cl Cl Pb Cl Cl Pb Cl Cl Pb Cl Cl Pb Cl Cl Pb Cl Cl Pb Cl Cl Pb Cl Cl Pb Cl Cl Pb Cl Te Zr Te Te Zr Te Te Zr Te Te Zr Te Te Zr Te Te Zr Te Te Zr Te Te Zr Te Te Zr Te Te Zr Te Te Zr Te Te Zr Te Te Zr Te Te Zr Te Te Zr Te Te Zr Te Te Zr Te Te Zr Te Te Zr Te Te Zr Te Te Zr Te Te Zr Te Te Zr Te Te Zr Te", "substrate_atoms": 144, "positions_from_the_learned_potential_A": [[-7.92, 4.4, 7.27], [-5.68, 9.36, 8.12], [-7.92, 11.04, 7.88], [-5.66, 1.83, 8.89], [-5.66, 4.56, 8.91], [-7.92, 7.59, 9.05], [-5.66, 10.05, 10.67], [-7.92, 1.07, 10.64], [-7.92, 3.83, 11.0], [-5.66, 6.49, 11.52], [-7.92, 8.14, 11.89], [-5.66, 1.56, 12.44], [-7.92, 10.92, 13.18], [-5.66, 4.29, 13.75], [-7.92, 6.06, 14.05], [-5.66, 8.68, 14.63], [-5.66, 11.53, 14.87], [-7.92, 2.57, 14.88], [-5.66, 5.04, 16.51], [-7.92, 7.88, 16.51], [-7.92, 10.73, 16.76], [-5.66, 1.55, 17.34], [-7.92, 3.32, 17.64], [-5.66, 8.49, 18.21], [-7.92, 6.07, 18.99], [-5.66, 11.23, 19.56], [-7.92, 1.21, 19.86], [-5.66, 3.83, 20.43], [-5.66, 6.68, 20.68], [-7.92, 9.52, 20.68], [-5.66, 0.18, 22.32], [-7.92, 3.03, 22.32], [-7.92, 5.87, 22.57], [-5.66, 8.5, 23.14], [-7.92, 10.27, 23.44], [-5.66, 3.64, 24.01], [-7.91, 1.23, 24.76], [-5.65, 6.37, 25.37], [-7.91, 8.06, 25.68], [-5.63, 10.77, 26.11], [-5.65, 1.77, 26.54], [-7.91, 4.54, 26.61], [-5.62, 6.97, 28.24], [-7.92, 10.07, 28.1], [-7.93, 1.0, 28.24], [-5.65, 3.49, 29.31], [-7.92, 5.19, 29.25], [-5.73, 10.4, 29.74], [-3.39, 4.4, 7.27], [-1.15, 9.36, 8.12], [-3.4, 11.04, 7.88], [-1.13, 1.83, 8.89], [-1.14, 4.56, 8.91], [-3.39, 7.59, 9.05], [-1.13, 10.05, 10.67], [-3.4, 1.07, 10.64], [-3.39, 3.83, 11.0], [-1.13, 6.49, 11.52], [-3.4, 8.14, 11.89], [-1.13, 1.56, 12.44], [-3.39, 10.92, 13.18], [-1.13, 4.29, 13.75], [-3.39, 6.06, 14.05], [-1.13, 8.68, 14.63], [-1.13, 11.53, 14.87], [-3.39, 2.57, 14.88], [-1.13, 5.04, 16.51], [-3.39, 7.88, 16.51], [-3.39, 10.73, 16.76], [-1.13, 1.55, 17.34], [-3.39, 3.32, 17.64], [-1.13, 8.49, 18.21], [-3.39, 6.07, 18.99], [-1.13, 11.23, 19.56], [-3.39, 1.21, 19.86], [-1.13, 3.83, 20.43], [-1.13, 6.68, 20.68], [-3.39, 9.52, 20.68], [-1.13, 0.18, 22.32], [-3.39, 3.03, 22.32], [-3.39, 5.87, 22.57], [-1.13, 8.5, 23.14], [-3.39, 10.27, 23.44], [-1.13, 3.64, 24.01], [-3.39, 1.22, 24.75], [-1.13, 6.38, 25.33], [-3.39, 8.06, 25.68], [-1.13, 10.72, 26.16], [-1.12, 1.74, 26.55], [-3.45, 4.52, 26.54], [-1.13, 6.92, 28.16], [-3.42, 10.02, 28.14], [-3.37, 0.94, 28.28], [-1.12, 3.47, 29.14], [-3.4, 5.2, 29.16], [-1.12, 10.05, 29.75], [-12.44, 4.4, 7.27], [-10.2, 9.36, 8.12], [-12.45, 11.04, 7.88], [-10.18, 1.83, 8.89], [-10.18, 4.56, 8.91], [-12.44, 7.59, 9.05], [-10.18, 10.05, 10.67], [-12.45, 1.07, 10.64], [-12.44, 3.83, 11.0], [-10.18, 6.49, 11.52], [-12.45, 8.14, 11.89], [-10.18, 1.56, 12.44], [-12.44, 10.92, 13.18], [-10.18, 4.29, 13.75], [-12.44, 6.06, 14.05], [-10.18, 8.68, 14.63], [-10.18, 11.53, 14.87], [-12.44, 2.57, 14.88], [-10.18, 5.04, 16.51], [-12.44, 7.88, 16.51], [-12.44, 10.73, 16.76], [-10.18, 1.55, 17.34], [-12.44, 3.32, 17.64], [-10.18, 8.49, 18.21], [-12.44, 6.07, 18.99], [-10.18, 11.23, 19.56], [-12.44, 1.21, 19.86], [-10.18, 3.83, 20.43], [-10.18, 6.68, 20.68], [-12.44, 9.52, 20.68], [-10.18, 0.18, 22.32], [-12.44, 3.03, 22.32], [-12.44, 5.87, 22.57], [-10.18, 8.5, 23.14], [-12.44, 10.27, 23.44], [-10.18, 3.64, 24.01], [-12.44, 1.21, 24.75], [-10.17, 6.37, 25.36], [-12.43, 8.06, 25.67], [-10.19, 10.76, 26.11], [-10.18, 1.77, 26.53], [-12.4, 4.52, 26.52], [-10.2, 6.97, 28.23], [-12.41, 10.0, 28.13], [-12.44, 0.92, 28.28], [-10.19, 3.49, 29.31], [-12.43, 5.2, 29.15], [-10.11, 10.33, 29.74], [-9.15, 5.59, 43.13], [-10.28, 7.55, 41.34], [-11.41, 5.59, 39.54], [-9.15, 5.6, 36.23], [-10.28, 7.58, 34.46], [-11.43, 5.61, 32.67], [-2.36, 5.59, 43.13], [-3.49, 7.55, 41.34], [-4.62, 5.59, 39.54], [-2.37, 5.58, 36.31], [-3.47, 7.55, 34.53], [-4.6, 5.6, 32.68], [-5.75, 3.63, 43.13], [-6.88, 5.58, 41.34], [-8.01, 3.63, 39.54], [-5.78, 3.63, 36.25], [-6.89, 5.59, 34.44], [-8.01, 3.62, 32.64], [-9.15, 1.66, 43.13], [-10.28, 3.62, 41.34], [-11.41, 1.66, 39.54], [-9.13, 1.67, 36.24], [-10.28, 3.59, 34.44], [-11.43, 1.65, 32.66], [-12.54, 3.63, 43.13], [-0.1, 5.58, 41.34], [-1.23, 3.63, 39.54], [-12.51, 3.65, 36.29], [-0.11, 5.6, 34.52], [-1.22, 3.62, 32.74], [-2.36, 1.66, 43.13], [-3.49, 3.62, 41.34], [-4.62, 1.66, 39.54], [-2.36, 1.68, 36.32], [-3.5, 3.59, 34.5], [-4.59, 1.65, 32.67], [-5.75, 11.49, 43.13], [-6.88, 1.65, 41.34], [-8.01, 11.49, 39.54], [-5.78, 11.5, 36.28], [-6.87, 1.63, 34.44], [-8.01, 11.49, 32.64], [-9.15, 9.53, 43.13], [-10.28, 11.48, 41.34], [-11.41, 9.53, 39.54], [-9.13, 9.53, 36.26], [-10.27, 11.48, 34.45], [-11.46, 9.53, 32.72], [-12.54, 11.49, 43.13], [-0.1, 1.65, 41.34], [-1.23, 11.49, 39.54], [-12.5, 11.5, 36.31], [-0.08, 1.65, 34.53], [-1.23, 11.52, 32.77], [-2.36, 9.53, 43.13], [-3.49, 11.48, 41.34], [-4.62, 9.53, 39.54], [-2.37, 9.53, 36.34], [-3.49, 11.49, 34.52], [-4.57, 9.52, 32.74], [-5.75, 7.56, 43.13], [-6.88, 9.52, 41.34], [-8.01, 7.56, 39.54], [-5.78, 7.56, 36.26], [-6.87, 9.53, 34.44], [-8.02, 7.57, 32.62], [-12.54, 7.56, 43.13], [-0.1, 9.52, 41.34], [-1.23, 7.56, 39.54], [-12.52, 7.56, 36.29], [-0.12, 9.54, 34.53], [-1.23, 7.57, 32.71]], "relaxed_positions_A": [[-7.92, 4.4, 7.27], [-5.68, 9.36, 8.12], [-7.92, 11.04, 7.88], [-5.66, 1.83, 8.89], [-5.66, 4.56, 8.91], [-7.92, 7.59, 9.05], [-5.66, 10.05, 10.67], [-7.92, 1.07, 10.64], [-7.92, 3.83, 11.0], [-5.66, 6.49, 11.52], [-7.92, 8.14, 11.89], [-5.66, 1.56, 12.44], [-7.92, 10.92, 13.18], [-5.66, 4.29, 13.75], [-7.92, 6.06, 14.05], [-5.66, 8.68, 14.63], [-5.66, 11.53, 14.87], [-7.92, 2.57, 14.88], [-5.66, 5.04, 16.51], [-7.92, 7.88, 16.51], [-7.92, 10.73, 16.76], [-5.66, 1.55, 17.34], [-7.92, 3.32, 17.64], [-5.66, 8.49, 18.21], [-7.92, 6.07, 18.99], [-5.66, 11.23, 19.56], [-7.92, 1.21, 19.86], [-5.66, 3.83, 20.43], [-5.66, 6.68, 20.68], [-7.92, 9.52, 20.68], [-5.66, 0.18, 22.32], [-7.92, 3.03, 22.32], [-7.92, 5.87, 22.57], [-5.66, 8.5, 23.14], [-7.92, 10.27, 23.44], [-5.66, 3.64, 24.01], [-7.91, 1.23, 24.76], [-5.66, 6.37, 25.33], [-7.91, 8.05, 25.68], [-5.63, 10.77, 26.08], [-5.65, 1.77, 26.53], [-7.91, 4.52, 26.59], [-5.63, 6.97, 28.22], [-7.91, 10.08, 28.07], [-7.93, 1.01, 28.24], [-5.66, 3.5, 29.31], [-7.92, 5.2, 29.2], [-5.72, 10.43, 29.71], [-3.39, 4.4, 7.27], [-1.15, 9.36, 8.12], [-3.4, 11.04, 7.88], [-1.13, 1.83, 8.89], [-1.14, 4.56, 8.91], [-3.39, 7.59, 9.05], [-1.13, 10.05, 10.67], [-3.4, 1.07, 10.64], [-3.39, 3.83, 11.0], [-1.13, 6.49, 11.52], [-3.4, 8.14, 11.89], [-1.13, 1.56, 12.44], [-3.39, 10.92, 13.18], [-1.13, 4.29, 13.75], [-3.39, 6.06, 14.05], [-1.13, 8.68, 14.63], [-1.13, 11.53, 14.87], [-3.39, 2.57, 14.88], [-1.13, 5.04, 16.51], [-3.39, 7.88, 16.51], [-3.39, 10.73, 16.76], [-1.13, 1.55, 17.34], [-3.39, 3.32, 17.64], [-1.13, 8.49, 18.21], [-3.39, 6.07, 18.99], [-1.13, 11.23, 19.56], [-3.39, 1.21, 19.86], [-1.13, 3.83, 20.43], [-1.13, 6.68, 20.68], [-3.39, 9.52, 20.68], [-1.13, 0.18, 22.32], [-3.39, 3.03, 22.32], [-3.39, 5.87, 22.57], [-1.13, 8.5, 23.14], [-3.39, 10.27, 23.44], [-1.13, 3.64, 24.01], [-3.39, 1.22, 24.75], [-1.13, 6.38, 25.29], [-3.39, 8.05, 25.67], [-1.13, 10.72, 26.14], [-1.13, 1.74, 26.53], [-3.45, 4.51, 26.53], [-1.14, 6.92, 28.12], [-3.42, 10.02, 28.1], [-3.37, 0.94, 28.28], [-1.12, 3.48, 29.12], [-3.4, 5.21, 29.12], [-1.13, 10.05, 29.72], [-12.44, 4.4, 7.27], [-10.2, 9.36, 8.12], [-12.45, 11.04, 7.88], [-10.18, 1.83, 8.89], [-10.18, 4.56, 8.91], [-12.44, 7.59, 9.05], [-10.18, 10.05, 10.67], [-12.45, 1.07, 10.64], [-12.44, 3.83, 11.0], [-10.18, 6.49, 11.52], [-12.45, 8.14, 11.89], [-10.18, 1.56, 12.44], [-12.44, 10.92, 13.18], [-10.18, 4.29, 13.75], [-12.44, 6.06, 14.05], [-10.18, 8.68, 14.63], [-10.18, 11.53, 14.87], [-12.44, 2.57, 14.88], [-10.18, 5.04, 16.51], [-12.44, 7.88, 16.51], [-12.44, 10.73, 16.76], [-10.18, 1.55, 17.34], [-12.44, 3.32, 17.64], [-10.18, 8.49, 18.21], [-12.44, 6.07, 18.99], [-10.18, 11.23, 19.56], [-12.44, 1.21, 19.86], [-10.18, 3.83, 20.43], [-10.18, 6.68, 20.68], [-12.44, 9.52, 20.68], [-10.18, 0.18, 22.32], [-12.44, 3.03, 22.32], [-12.44, 5.87, 22.57], [-10.18, 8.5, 23.14], [-12.44, 10.27, 23.44], [-10.18, 3.64, 24.01], [-12.44, 1.22, 24.75], [-10.17, 6.37, 25.33], [-12.44, 8.05, 25.68], [-10.19, 10.76, 26.09], [-10.19, 1.77, 26.52], [-12.39, 4.51, 26.51], [-10.19, 6.97, 28.2], [-12.4, 10.01, 28.1], [-12.45, 0.93, 28.28], [-10.19, 3.51, 29.28], [-12.43, 5.22, 29.1], [-10.1, 10.34, 29.72], [-9.16, 5.59, 43.07], [-10.29, 7.55, 41.27], [-11.42, 5.59, 39.48], [-9.15, 5.59, 36.23], [-10.29, 7.57, 34.46], [-11.42, 5.6, 32.66], [-2.37, 5.59, 43.07], [-3.5, 7.55, 41.27], [-4.63, 5.59, 39.48], [-2.37, 5.58, 36.3], [-3.48, 7.56, 34.52], [-4.6, 5.6, 32.67], [-5.76, 3.63, 43.07], [-6.89, 5.59, 41.27], [-8.02, 3.63, 39.48], [-5.78, 3.63, 36.24], [-6.89, 5.59, 34.43], [-8.01, 3.62, 32.62], [-9.16, 1.66, 43.07], [-10.29, 3.62, 41.27], [-11.42, 1.66, 39.48], [-9.13, 1.66, 36.24], [-10.28, 3.61, 34.44], [-11.43, 1.65, 32.66], [-12.55, 3.63, 43.07], [-0.11, 5.59, 41.27], [-1.24, 3.63, 39.48], [-12.51, 3.64, 36.29], [-0.11, 5.6, 34.51], [-1.22, 3.62, 32.72], [-2.37, 1.66, 43.07], [-3.5, 3.62, 41.27], [-4.63, 1.66, 39.48], [-2.37, 1.67, 36.31], [-3.49, 3.6, 34.48], [-4.59, 1.64, 32.66], [-5.76, 11.49, 43.07], [-6.89, 1.65, 41.27], [-8.02, 11.49, 39.48], [-5.78, 11.5, 36.26], [-6.87, 1.64, 34.42], [-8.01, 11.48, 32.64], [-9.16, 9.53, 43.07], [-10.29, 11.49, 41.27], [-11.42, 9.53, 39.48], [-9.14, 9.52, 36.24], [-10.28, 11.49, 34.45], [-11.46, 9.52, 32.71], [-12.55, 11.49, 43.07], [-0.11, 1.65, 41.27], [-1.24, 11.49, 39.48], [-12.51, 11.5, 36.3], [-0.09, 1.66, 34.52], [-1.22, 11.51, 32.75], [-2.37, 9.53, 43.07], [-3.5, 11.49, 41.27], [-4.63, 9.53, 39.48], [-2.37, 9.52, 36.33], [-3.48, 11.49, 34.51], [-4.57, 9.52, 32.73], [-5.76, 7.56, 43.07], [-6.89, 9.52, 41.27], [-8.02, 7.56, 39.48], [-5.78, 7.55, 36.25], [-6.87, 9.53, 34.44], [-8.02, 7.57, 32.62], [-12.55, 7.56, 43.07], [-0.11, 9.52, 41.27], [-1.24, 7.56, 39.48], [-12.52, 7.55, 36.29], [-0.11, 9.54, 34.53], [-1.22, 7.56, 32.7]], "largest_force_eV_per_A": 0.039}, "notes_on_the_results": {"warnings": ["ZrTe₂ has few states at its Fermi level, which its faces, strain or doping can therefore move, and it's calculated without spin–orbit coupling.", "The comparison with measurements had no search of the whole zone, and took every spin–orbit shift from r²SCAN, so it doesn't test how the edges of PbCl₂ are found here."]}, "run_times": ["structure search with the learned potential PET-MAD and D3 (216 atoms): 453 s on 16 vCPUs (AMD EPYC).", "r²SCAN+rVV10 potentials and edges of a bulk crystal in our DFT code (12 atoms): 6 s on 16 vCPUs (AMD EPYC).", "HSE06 band edges of a bulk crystal in our DFT code (12 atoms): 9 s on 16 vCPUs (AMD EPYC).", "r²SCAN+rVV10 relaxation of a slab in our DFT code, 3 runs (72 to 216 atoms): 43 to 519 s each on 16 vCPUs (AMD EPYC).", "r²SCAN+rVV10 single point of a slab in our DFT code (216 atoms): 281 s on 60 vCPUs (AMD EPYC).", "r²SCAN+rVV10 single point of a slab in our DFT code, 2 runs (72 to 144 atoms): 51 to 58 s each on 16 vCPUs (AMD EPYC).", "HSE06 band edges of PbCl₂, at listed points and over the zone, in our DFT code (12 atoms): 16 s on 16 vCPUs (AMD EPYC).", "HSE06 band edges of PbCl₂ over the zone, without and with spin–orbit coupling, each started from r²SCAN, in our DFT code (12 atoms): 79 s on 16 vCPUs (Intel Xeon)."]}